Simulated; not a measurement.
{"series": "Interstitials at the 1/2⟨110⟩ edge dislocation in Pd", "what_changes": "the defect", "about": "These values are gathered from the members' own records, and the series may have further members that aren't given here. A pair of members is compared in the methods that have both. The methods disagree on it if two put it in opposite orders, each by more than any stated margin, and it's otherwise too close to tell if one is within that margin. Signs are counted likewise. A percentage is null where the mean size is within the margin. Agreement between methods doesn't show that they're right.", "quantities": [{"quantity": "the binding energy at the best place found, in eV (positive for attraction)", "methods_and_checks": ["Plane-wave PAW DFT, on periodic arrays of dislocations 1 to 4 nm apart. PBEsol relaxed the structures, or RPBE those of Fe, Co and Ni, and the other methods are single points. This kind of calculation narrowly missed its check against measurements. r²SCAN gave 9 of 13 bindings within a factor of 1.5 (median error 18%), while H in Al, N in Fe, O in Ta and Ag in Al were 36 to 70% too weak. Differences between like cases had 13 of 16 signs right, but a median error of 53%, where 50% was allowed. That covers only the hosts Al, Fe, Ni, Cu, Ag, Ta and W."], "members": [{"member": "H", "PBEsol": 0.16, "RPBE": 0.14}, {"member": "He"}, {"member": "C"}, {"member": "N"}, {"member": "O"}, {"member": "F"}, {"member": "S"}, {"member": "Cl"}, {"member": "Pd", "note": "Its record lists doubts."}]}]}